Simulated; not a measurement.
{"material": "Fm-3m CeO₂(110) on Pnma CaTiO₃(001)", "family": "junctions of semiconductors and insulators", "design": {"substrate": "CaTiO3", "film": "CeO2", "fit": 1}, "method": "One abrupt interface between two stoichiometric slabs in vacuum, at 0 K, with the film strained to the substrate. Indices are on the axes of each space group's standard setting. Each crystal was relaxed beforehand in r²SCAN+rVV10 in VASP. The learned potential PET-MAD ranked its faces and endings, and with D3 chose the arrangement, and but for magnetic metals and some other magnets set the film's thinning and inner displacements and each slab's far face, which DFT holds as they are. r²SCAN+rVV10 in our DFT code (PAW, 480 eV, dipole correction) relaxed up to 6 Å on each side of the interface, and the same atoms of each slab alone, for up to three pairs of endings. The values are those of the pair with the highest work of separation less the cost of its two cuts, which is the potential's less what the bare slabs gain in DFT. Band edges are those of the unstrained bulk crystals in HSE06, plus any spin–orbit shift from r²SCAN in VASP, lined up by the atoms' potentials in each slab's middle, and followed to the interface along any field there.", "check_against_measurements": {"summary": "The valence offsets were compared with published measurements on 103 pairs, whatever face was measured, and the conduction offsets on 40, many of them derived from measured gaps. They were 0.91 and 0.93 eV off (root mean square). Half of the valence offsets were within 0.38 eV, but 19 missed by over 1 eV, and the worst by 3.9 eV. Sorted afterwards, those with a face that is said to be made neutral by a partly filled plane, or with a warning of a field, did no better than predicting no change, and those with a gap of over 6 eV were about 1.2 eV off. The work and the dipole are unchecked. About a fifth of the library was added after this comparison: most of its magnets, ordered alloys and semimetals, every crystal of over 24 atoms, and those with Pr, Nd or a noble gas.", "properties": {"valence offset": {"bar": "missed, with a mean error in a change of 0.92 eV, against a bar of 0.35 and 1.76 for predicting no change", "least_change_taken_as_resolved": "0.95 eV"}, "conduction offset": {"bar": "missed, with a mean error in a change of 0.70 eV, against a bar of 0.35 and 1.42 for predicting no change", "least_change_taken_as_resolved": "0.95 eV"}}}, "warnings": ["Nothing tests how far the two crystals would react in time, or whether this interface could be grown. Other faces, endings or oxygen contents can give very different values."], "substrate": {"formula": "CaTiO3", "space_group": "Pnma", "lattice_lengths_A": [5.444, 7.62, 5.363], "face": "(001)", "cells_in_the_ending": 1, "outer_planes_before_relaxing": "O₂, O at 0.7 Å, Ca₂Ti₂ at 1.1 Å, O at 1.5 Å", "on_the_relaxed_bare_face": "each element's outermost atom lies at a depth of 0.0 Å for O, 0.7 Å for Ca and 0.9 Å for Ti", "hse06_gap_eV": 3.93, "r2scan_rvv10_gap_without_spin_orbit_coupling_eV": 2.82, "spin_orbit_coupling_included": false, "bare_ionisation_energy_eV": 7.32, "bare_electron_affinity_eV": 3.4}, "film": {"formula": "CeO2", "space_group": "Fm-3m", "lattice_lengths_A": [5.422, 5.422, 5.422], "face": "(110)", "cells_in_the_ending": 1, "outer_planes_before_relaxing": "CeO₂, CeO₂ at 1.9 Å", "on_the_relaxed_bare_face": "each element's outermost atom lies at a depth of 0.0 Å for O and 0.1 Å for Ce", "note": "The lattice lengths are the unstrained crystal's, and the bare levels the strained film's.", "hse06_gap_eV": 3.48, "r2scan_rvv10_gap_without_spin_orbit_coupling_eV": 2.23, "spin_orbit_coupling_included": true, "bare_ionisation_energy_eV": 6.14, "bare_electron_affinity_eV": 2.66}, "fit": "2 cells of CeO₂(110) on 1 of CaTiO₃(001), with [001] along [100], in 41.5 Å² and 130 atoms; the film is strained by +0.4% and −0.6% in the plane and +0.4% along its normal", "values": {"valence_offset_eV": 0.96, "conduction_offset_eV": 0.51, "work_of_separation_J_per_m2": 1.22, "shortest_distance_across_A": 2.33, "interface_dipole_eV": -0.23, "alignment": "staggered (type II), with the lower conduction edge in CaTiO₃ and the higher valence edge in CeO₂"}, "standard_errors": {}, "definitions": {"valence_offset_eV": "The film's valence edge less the substrate's.", "conduction_offset_eV": "The film's conduction edge less the substrate's.", "work_of_separation_J_per_m2": "The energy to part the interface into two relaxed slabs, with the film still strained.", "shortest_distance_across_A": "The shortest distance between an atom of the substrate and one of the film.", "interface_dipole_eV": "How far joining raises the film's levels against the substrate's, from where a common vacuum level puts them."}, "search": ["the learned potential PET-MAD, with D3's dispersion, relaxed 32 placings, and has a work of separation of 1.36 J/m² for this one", "CaTiO₃ ends, before relaxing and in one cell of its face, in O₂, O at 0.7 Å, Ca₂Ti₂ at 1.1 Å, O at 1.5 Å", "CeO₂ ends, before relaxing and in one cell of its face, in CeO₂, CeO₂ at 1.9 Å"], "other_endings": [], "bonding": "shortest distance across 2.33 Å (O–Ca, the film's atom first); contacts within 1.17 times their covalent radii and 0.7 Å of both atoms' shortest: O–Ca 4.8 per nm² at 2.33–2.64 Å, Ce–O 4.8 per nm² at 2.34 Å", "structure": {"cell_A": [[5.444, 0.0, 0.0], [0.0, 7.62, 0.0], [0.0, 0.0, 50.4]], "symbols": "O O O Ca Ti Ti Ca O O O O O O Ca Ti Ti Ca O O O O O O Ca Ti Ti Ca O O O O O O Ca Ti Ti Ca O O O O O O Ca Ti Ti Ca O O O O O O Ca Ti Ti Ca O O O O O O Ca Ti Ti Ca O O O Ce O O Ce O O Ce O O Ce O O Ce O O Ce O O Ce O O Ce O O Ce O O Ce O O Ce O O Ce O O Ce O O Ce O O Ce O O Ce O O Ce O O Ce O O Ce O O Ce O O", "substrate_atoms": 70, "positions_from_the_learned_potential_A": [[1.77, 3.75, 6.56], [1.77, 0.07, 6.56], [5.26, 5.72, 7.04], [2.92, 1.91, 7.48], [0.28, 7.57, 7.49], [0.28, 3.86, 7.49], [2.89, 5.72, 7.26], [5.28, 1.91, 7.5], [3.81, 4.02, 8.57], [3.81, 7.42, 8.57], [1.05, 4.06, 9.12], [1.05, 7.37, 9.12], [2.57, 1.9, 9.75], [5.23, 5.72, 10.14], [2.79, 0.01, 10.13], [2.79, 3.81, 10.13], [0.24, 1.91, 10.2], [2.84, 5.72, 10.54], [4.3, 3.5, 11.28], [4.3, 0.31, 11.27], [1.58, 3.51, 11.71], [1.58, 0.3, 11.71], [0.1, 5.72, 12.43], [2.95, 1.9, 12.79], [0.0, 0.0, 12.83], [0.0, 3.81, 12.83], [2.5, 5.72, 12.88], [5.34, 1.9, 13.24], [3.86, 4.11, 13.96], [3.86, 7.32, 13.96], [1.14, 4.11, 14.39], [1.14, 7.32, 14.39], [2.62, 1.9, 15.11], [5.22, 5.72, 15.47], [2.72, 0.0, 15.51], [2.72, 3.81, 15.51], [0.22, 1.9, 15.56], [2.82, 5.72, 15.92], [4.3, 3.51, 16.64], [4.3, 0.3, 16.64], [1.58, 3.51, 17.07], [1.58, 0.3, 17.07], [0.1, 5.72, 17.79], [2.95, 1.9, 18.15], [0.0, 0.0, 18.2], [0.0, 3.81, 18.2], [2.5, 5.72, 18.24], [5.34, 1.9, 18.6], [3.89, 4.12, 19.29], [3.89, 7.31, 19.29], [1.18, 4.1, 19.78], [1.18, 7.33, 19.79], [2.64, 1.91, 20.51], [5.21, 5.71, 20.77], [2.69, 7.6, 20.91], [2.69, 3.83, 20.91], [0.28, 1.9, 20.83], [2.9, 5.72, 21.31], [4.5, 3.59, 21.8], [4.5, 0.22, 21.8], [1.76, 3.6, 22.55], [1.76, 0.21, 22.55], [0.24, 5.72, 23.31], [2.59, 1.91, 24.09], [5.34, 0.05, 23.34], [5.34, 3.76, 23.34], [2.58, 5.72, 23.76], [0.19, 1.91, 23.75], [3.88, 3.89, 24.45], [3.88, 7.54, 24.45], [1.31, 5.72, 43.7], [2.61, 3.81, 43.83], [0.02, 0.01, 43.84], [4.03, 3.82, 42.06], [5.4, 5.72, 41.95], [2.66, 5.72, 41.95], [1.31, 5.72, 39.99], [2.67, 3.81, 40.03], [5.4, 3.81, 40.03], [4.03, 0.0, 38.12], [5.4, 5.72, 38.12], [2.67, 5.72, 38.12], [1.31, 5.72, 36.2], [2.67, 0.0, 36.2], [5.39, 3.81, 36.2], [4.03, 3.81, 34.27], [5.4, 5.72, 34.27], [2.67, 5.72, 34.27], [1.31, 5.72, 32.35], [2.67, 3.81, 32.35], [5.39, 0.0, 32.35], [4.04, 3.82, 30.47], [5.39, 5.72, 30.46], [2.67, 5.72, 30.43], [1.31, 5.72, 28.44], [2.68, 3.8, 28.51], [5.42, 3.83, 28.57], [4.05, 3.85, 26.77], [5.34, 5.72, 26.68], [2.7, 5.71, 26.51], [1.31, 1.91, 43.7], [2.61, 7.62, 43.83], [0.02, 3.82, 43.84], [4.03, 0.01, 42.06], [5.4, 1.91, 41.95], [2.66, 1.91, 41.95], [1.31, 1.91, 39.99], [2.67, 0.0, 40.03], [5.4, 0.0, 40.03], [4.03, 3.81, 38.12], [5.4, 1.91, 38.12], [2.67, 1.91, 38.12], [1.31, 1.91, 36.2], [2.67, 3.81, 36.2], [5.39, 0.0, 36.2], [4.03, 0.0, 34.27], [5.4, 1.91, 34.27], [2.67, 1.91, 34.27], [1.31, 1.91, 32.35], [2.67, 0.0, 32.35], [5.39, 3.81, 32.35], [4.03, 0.01, 30.48], [5.38, 1.91, 30.43], [2.66, 1.91, 30.44], [1.29, 1.91, 28.43], [2.68, 0.01, 28.5], [5.42, 7.6, 28.58], [4.05, 7.61, 26.77], [5.32, 1.91, 26.75], [2.69, 1.91, 26.43]], "relaxed_positions_A": [[1.77, 3.75, 6.56], [1.77, 0.07, 6.56], [5.26, 5.72, 7.04], [2.92, 1.91, 7.48], [0.28, 7.57, 7.49], [0.28, 3.86, 7.49], [2.89, 5.72, 7.26], [5.28, 1.91, 7.5], [3.81, 4.02, 8.57], [3.81, 7.42, 8.57], [1.05, 4.06, 9.12], [1.05, 7.37, 9.12], [2.57, 1.9, 9.75], [5.23, 5.72, 10.14], [2.79, 0.01, 10.13], [2.79, 3.81, 10.13], [0.24, 1.91, 10.2], [2.84, 5.72, 10.54], [4.3, 3.5, 11.28], [4.3, 0.31, 11.27], [1.58, 3.51, 11.71], [1.58, 0.3, 11.71], [0.1, 5.72, 12.43], [2.95, 1.9, 12.79], [0.0, 0.0, 12.83], [0.0, 3.81, 12.83], [2.5, 5.72, 12.88], [5.34, 1.9, 13.24], [3.86, 4.11, 13.96], [3.86, 7.32, 13.96], [1.14, 4.11, 14.39], [1.14, 7.32, 14.39], [2.62, 1.9, 15.11], [5.22, 5.72, 15.47], [2.72, 0.0, 15.51], [2.72, 3.81, 15.51], [0.22, 1.9, 15.56], [2.82, 5.72, 15.92], [4.3, 3.51, 16.64], [4.3, 0.3, 16.64], [1.58, 3.51, 17.07], [1.58, 0.3, 17.07], [0.1, 5.72, 17.79], [2.95, 1.9, 18.15], [0.0, 0.0, 18.2], [0.0, 3.81, 18.2], [2.5, 5.72, 18.24], [5.34, 1.9, 18.6], [3.88, 4.12, 19.28], [3.88, 7.31, 19.28], [1.18, 4.1, 19.78], [1.18, 7.33, 19.78], [2.65, 1.91, 20.5], [5.21, 5.72, 20.77], [2.7, 7.6, 20.92], [2.7, 3.83, 20.92], [0.29, 1.9, 20.84], [2.9, 5.72, 21.3], [4.5, 3.6, 21.79], [4.5, 0.21, 21.79], [1.76, 3.6, 22.54], [1.76, 0.21, 22.54], [0.23, 5.72, 23.32], [2.58, 1.91, 24.09], [5.33, 0.05, 23.35], [5.33, 3.76, 23.35], [2.58, 5.72, 23.82], [0.19, 1.91, 23.75], [3.87, 3.88, 24.43], [3.87, 7.55, 24.43], [1.29, 5.72, 43.74], [2.58, 3.81, 43.87], [-0.0, 0.0, 43.87], [4.01, 3.81, 42.1], [5.37, 5.72, 41.99], [2.63, 5.72, 41.98], [1.29, 5.72, 40.02], [2.65, 3.81, 40.07], [5.37, 3.81, 40.07], [4.01, 0.0, 38.15], [5.37, 5.72, 38.16], [2.65, 5.72, 38.15], [1.29, 5.72, 36.23], [2.65, 0.0, 36.23], [5.37, 3.81, 36.23], [4.01, 3.81, 34.31], [5.37, 5.72, 34.31], [2.65, 5.72, 34.31], [1.29, 5.72, 32.38], [2.65, 3.81, 32.38], [5.37, 0.0, 32.38], [4.01, 3.81, 30.49], [5.37, 5.72, 30.48], [2.65, 5.72, 30.45], [1.28, 5.72, 28.47], [2.65, 3.81, 28.52], [5.39, 3.83, 28.59], [4.02, 3.83, 26.77], [5.32, 5.72, 26.69], [2.67, 5.72, 26.46], [1.29, 1.91, 43.74], [2.58, 7.62, 43.87], [-0.0, 3.81, 43.87], [4.01, 0.0, 42.1], [5.37, 1.91, 41.99], [2.63, 1.91, 41.98], [1.29, 1.91, 40.02], [2.65, 0.0, 40.07], [5.37, 0.0, 40.07], [4.01, 3.81, 38.15], [5.37, 1.91, 38.16], [2.65, 1.91, 38.15], [1.29, 1.91, 36.23], [2.65, 3.81, 36.23], [5.37, 0.0, 36.23], [4.01, 0.0, 34.31], [5.37, 1.91, 34.31], [2.65, 1.91, 34.31], [1.29, 1.91, 32.38], [2.65, 0.0, 32.38], [5.37, 3.81, 32.38], [4.01, 0.0, 30.5], [5.37, 1.91, 30.47], [2.64, 1.91, 30.46], [1.27, 1.91, 28.47], [2.65, 0.01, 28.52], [5.39, 7.61, 28.59], [4.02, 7.61, 26.77], [5.29, 1.91, 26.76], [2.66, 1.91, 26.42]], "largest_force_eV_per_A": 0.059}, "run_times": ["structure search with the learned potential PET-MAD and D3 (130 atoms): 261 s on 16 vCPUs (AMD EPYC).", "r²SCAN+rVV10 potentials and edges of a bulk crystal in our DFT code (20 atoms): 10 s on 16 vCPUs (AMD EPYC).", "HSE06 band edges of a bulk crystal in our DFT code (20 atoms): 12 s on 60 vCPUs (AMD EPYC).", "r²SCAN+rVV10 potentials and edges of a bulk crystal in our DFT code (3 atoms): 14 s on 16 vCPUs (AMD EPYC).", "HSE06 band edges of a bulk crystal in our DFT code (3 atoms): 74 s on 16 vCPUs (AMD EPYC).", "r²SCAN+rVV10 relaxation of a slab in our DFT code, 2 runs (60 to 130 atoms): 270 to 3,561 s each on 16 vCPUs (AMD EPYC).", "r²SCAN+rVV10 single point of a slab in our DFT code, 2 runs (60 to 130 atoms): 346 to 2,286 s each on 16 vCPUs (AMD EPYC, Intel Xeon).", "r²SCAN+rVV10 relaxation of a slab in our DFT code (70 atoms): 45 s on 16 vCPUs (AMD EPYC).", "r²SCAN+rVV10 single point of a slab in our DFT code (70 atoms): 48 s on 16 vCPUs (AMD EPYC)."]}